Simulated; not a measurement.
{"subject": "Segregation of Cu to the Σ5 (310)[001] symmetric tilt boundary of Rh (fcc)", "series": ["Guests at the Σ5 (310)[001] symmetric tilt boundary of Rh (fcc), in which the guest changes", "Cu at the grain boundaries of Rh (fcc), in which the boundary changes", "Cu at the Σ5 (310)[001] symmetric tilt boundary of fcc metals, in which the host changes"], "method": "Plane-wave PAW r²SCAN, at a cutoff of 450 eV, with no spin–orbit coupling, zero-point energy or entropy. The periodic cell has 152 sites and one guest for every 0.91 nm² of the boundary, 9.7 Å from its images. Its size is fixed, and its second boundary, whose atoms are held, is 11.8 Å away. The learned potential PET-MAD proposed forms at the boundary from 21 starts. r²SCAN relaxed 7 of those forms, mostly the likeliest to be lowest. The perfect crystal, in a cell of 108 sites, was searched likewise. The starts had the guest both on sites and in holes, and an atom that it replaces goes to the perfect crystal. A guest beside a vacancy wasn't tried, and a large one may lie lower there. Relaxations ran to 0.015 eV/Å, looser than the program's default, on 4 k-points with a Gaussian smearing of 0.25 eV. Each energy is a single point on 28 k-points, at a smearing of 0.15 eV, with a search for lower electronic states, extrapolated to no smearing. In those the program solves a few k-points and interpolates to the rest, which isn't its default, and the search's trials take a coarser mesh. The other cells' meshes are about as dense. The other methods are such single points on r²SCAN's lowest structures, scaled to their own volume of Rh: PBEsol (360 eV, lengths × 0.9943) and RPBE (360 eV, lengths × 1.0142). Neighbours are an element's atoms up to 1.25 times as far as its nearest. A segregation energy is a form's energy less that of the guest's lowest form in the perfect crystal, so a negative one means that the boundary binds it. Whether the guest would dissolve or precipitate isn't tested.", "known_errors": "In our tests on 14 cases in metals, twice the area moved the lowest segregation energy by 0.04 eV on average (6% of the mean size, and at most 0.20 eV), and the change in the work of separation by 0.05 eV on average (5% of the mean size, and at most 0.39 eV). Harder searches on other potentials found a form over 0.05 eV lower, in the bulk or at the boundary, in none of 40 random cases, and on the faces in 1 of 40.", "lab_check": "This sort missed its lab check, of segregation energies in metals. Differences between guests' enthalpies in one metal were off by 0.43 eV, or 139% of their measured size. The median of three of our higher-energy boundaries stood for a polycrystal. Ours is the lowest site's energy at 0 K, while a measurement is made hot, and averages over many sites.", "clean_boundary": {"method": "r²SCAN", "crystal": "fcc", "sigma": 5, "disorientation_deg": 36.87, "energy_J_m2": 1.458, "excess_volume_A": 0.35, "work_of_separation_J_m2": 4.14, "roomiest_hole_radius_A": 2.08, "roomiest_hole_radius_in_the_bulk_A": 1.9, "repeat_in_coincidence_cells": 1, "found_by": "A search of 3,467 trials on interatomic potentials, ranked by the learned PET-MAD, varied the grains' slide, the boundary's number of atoms and its repeat, at the crystal's composition. r²SCAN relaxed the lowest candidates, and this is the lowest of those that ended soundly, or the simplest that ties with it."}, "in_the_perfect_crystal": [{"form": "in place of Rh", "r²SCAN": {"site_without_the_guest": {"neighbours": "12 Rh at a mean 2.69 Å", "Voronoi_volume_A3": 13.7}, "guest_to_neighbours_A": {"Rh": [2.68, 2.68, 2.68, 2.68, 2.68, 2.68, 2.68, 2.68, 2.68, 2.68, 2.68, 2.68]}, "guest_Voronoi_volume_A3": 13.6, "largest_move_of_the_host_A": 0.01, "guest_Bader_charge_e": 0.24, "guest_Hirshfeld_moment_muB": 0.0}, "PBEsol": {"guest_Hirshfeld_moment_muB": 0.0}, "RPBE": {"guest_Hirshfeld_moment_muB": 0.0}}], "at_the_boundary": [{"form": "in place of Rh, 1.8 Å from the plane", "such_places_per_nm2": 8.76, "r²SCAN": {"site_without_the_guest": {"neighbours": "10 Rh at a mean 2.64 Å", "Voronoi_volume_A3": 14.3}, "guest_to_neighbours_A": {"Rh": [2.43, 2.54, 2.58, 2.59, 2.59, 2.6, 2.67, 2.67, 2.74, 2.75]}, "guest_Voronoi_volume_A3": 13.9, "largest_move_of_the_host_A": 0.11, "guest_Bader_charge_e": 0.21, "guest_Hirshfeld_moment_muB": 0.0, "segregation_energy_eV": -0.17}, "PBEsol": {"guest_Hirshfeld_moment_muB": 0.0}, "RPBE": {"guest_Hirshfeld_moment_muB": 0.0}}, {"form": "in place of Rh, 0.6 Å from the plane", "such_places_per_nm2": 8.76, "r²SCAN": {"site_without_the_guest": {"neighbours": "9 Rh at a mean 2.63 Å", "Voronoi_volume_A3": 14.4}, "guest_to_neighbours_A": {"Rh": [2.44, 2.57, 2.57, 2.59, 2.61, 2.67, 2.67, 2.71, 2.72]}, "guest_Voronoi_volume_A3": 14.2, "largest_move_of_the_host_A": 0.05, "guest_Bader_charge_e": 0.15, "guest_Hirshfeld_moment_muB": 0.0, "segregation_energy_eV": -0.13}}, {"form": "in place of Rh, 2.9 Å from the plane", "such_places_per_nm2": 8.76, "r²SCAN": {"site_without_the_guest": {"neighbours": "12 Rh at a mean 2.69 Å", "Voronoi_volume_A3": 13.8}, "guest_to_neighbours_A": {"Rh": [2.6, 2.62, 2.65, 2.67, 2.68, 2.68, 2.68, 2.68, 2.68, 2.68, 2.75, 2.75]}, "guest_Voronoi_volume_A3": 13.6, "largest_move_of_the_host_A": 0.06, "guest_Bader_charge_e": 0.23, "guest_Hirshfeld_moment_muB": 0.0, "segregation_energy_eV": -0.11}}, {"form": "in place of Rh, 1.0 Å from the plane (the roomiest site)", "such_places_per_nm2": 8.76, "r²SCAN": {"site_without_the_guest": {"neighbours": "11 Rh at a mean 2.78 Å", "Voronoi_volume_A3": 16.0}, "guest_to_neighbours_A": {"Rh": [2.67, 2.67, 2.7, 2.7, 2.73, 2.73, 2.73, 2.73, 2.75, 2.75, 3.3]}, "guest_Voronoi_volume_A3": 15.9, "largest_move_of_the_host_A": 0.03, "guest_Bader_charge_e": 0.25, "guest_Hirshfeld_moment_muB": 0.0, "segregation_energy_eV": -0.1}}, {"form": "in place of Rh, 2.3 Å from the plane", "such_places_per_nm2": 8.76, "r²SCAN": {"site_without_the_guest": {"neighbours": "11 Rh at a mean 2.67 Å", "Voronoi_volume_A3": 14.2}, "guest_to_neighbours_A": {"Rh": [2.57, 2.57, 2.66, 2.67, 2.67, 2.67, 2.67, 2.68, 2.68, 2.68, 2.78]}, "guest_Voronoi_volume_A3": 14.1, "largest_move_of_the_host_A": 0.05, "guest_Bader_charge_e": 0.24, "guest_Hirshfeld_moment_muB": 0.0, "segregation_energy_eV": -0.04}}, {"form": "in place of Rh, 3.5 Å from the plane (the tightest site)", "such_places_per_nm2": 8.76, "r²SCAN": {"site_without_the_guest": {"neighbours": "12 Rh at a mean 2.68 Å", "Voronoi_volume_A3": 13.7}, "guest_to_neighbours_A": {"Rh": [2.61, 2.61, 2.67, 2.67, 2.68, 2.68, 2.68, 2.7, 2.7, 2.7, 2.7, 2.79]}, "guest_Voronoi_volume_A3": 13.6, "largest_move_of_the_host_A": 0.04, "guest_Bader_charge_e": 0.25, "guest_Hirshfeld_moment_muB": 0.0, "segregation_energy_eV": 0.04}}], "lowest_form": {"segregation_energy_eV": {"r²SCAN": -0.17, "PBEsol": -0.21, "RPBE": -0.15}, "agreement": "The methods agree on the sign. In r²SCAN, PBEsol and RPBE the boundary binds the guest. They span 0.06 eV, or 29% of the largest."}, "cohesion": {"method": "The cell is parted at the weakest cut that was found for the clean boundary (others may be as weak) by 13 Å of vacuum, with a dipole correction, and relaxed. The change in the work of separation is the guest's energy on the faces less that in its lowest form at the boundary (Rice and Wang's measure), so a positive one strengthens it and a negative one embrittles it. This is ideal brittle parting, with no plasticity, and it matters only as far as the guest gathers there. r²SCAN relaxed 4 of the potential's forms on the faces.", "lab_check": "This sort passed its lab check, of the sign of a guest's effect on cohesion in metals. Most of those measurements are loose, and the size of the change is unchecked.", "with_the_guest_in_its_lowest_form_on_or_just_under_either_face": {"form": "in place of Rh, in the outermost plane of a face", "r²SCAN": {"site_without_the_guest": {"neighbours": "6 Rh at a mean 2.61 Å"}, "guest_to_neighbours_A": {"Rh": [2.54, 2.54, 2.54, 2.65, 2.65, 2.66]}, "largest_move_of_the_host_A": 0.03, "guest_Bader_charge_e": 0.17, "guest_Hirshfeld_moment_muB": 0.01, "change_in_work_function_eV": 0.0, "segregation_energy_eV": -0.75}, "PBEsol": {"guest_Hirshfeld_moment_muB": 0.0}, "RPBE": {"guest_Hirshfeld_moment_muB": 0.0}, "change_in_work_of_separation_eV_per_guest": {"r²SCAN": -0.58, "PBEsol": -0.65, "RPBE": -0.58}, "at_this_coverage": {"r²SCAN": {"J_m2": -0.1, "percent_of_the_clean_work": -2.5}}, "agreement": "The methods agree on the sign. In r²SCAN, PBEsol and RPBE it lowers the work of separation of the boundary. They span 0.07 eV, or 11% of the largest."}, "with_the_guest_left_where_that_cut_finds_it": {"form": "in place of Rh, 1.0 Å beneath the outermost plane of a face, though open to the vacuum", "r²SCAN": {"site_without_the_guest": {"neighbours": "9 Rh at a mean 2.67 Å"}, "guest_to_neighbours_A": {"Rh": [2.66, 2.66, 2.66, 2.67, 2.69, 2.69, 2.69, 2.69, 2.7]}, "largest_move_of_the_host_A": 0.03, "guest_Bader_charge_e": 0.18, "guest_Hirshfeld_moment_muB": 0.06, "change_in_work_function_eV": -0.05, "segregation_energy_eV": -0.24}, "PBEsol": {"guest_Hirshfeld_moment_muB": 0.0}, "RPBE": {"guest_Hirshfeld_moment_muB": 0.0}, "change_in_work_of_separation_eV_per_guest": {"r²SCAN": -0.08, "PBEsol": -0.05, "RPBE": -0.09}, "at_this_coverage": {"r²SCAN": {"J_m2": -0.01, "percent_of_the_clean_work": -0.3}}, "agreement": "In r²SCAN and RPBE it lowers the work of this parting, which isn't the easiest. In PBEsol the value is within 0.05 eV of zero. They span 0.04 eV, or 44% of the largest."}}, "structure": {"about": "The lowest form at the boundary, relaxed in r²SCAN, in Å, from the guest outwards. The boundary is normal to z.", "cell": [[7.601, 6.009, 0.0], [-7.601, 6.009, 0.0], [0.0, 0.0, 23.541]], "atoms": "Cu 0.00 0.00 0.00; Rh 0.00 -0.62 2.35; Rh 0.00 2.22 1.24; Rh 0.00 1.21 -2.28; Rh -1.91 -0.59 -1.64; Rh 1.92 -0.59 -1.64; Rh 0.00 -2.39 -1.02; Rh -1.91 1.81 -0.43; Rh 1.92 1.81 -0.43; Rh -1.89 -1.78 0.86; Rh 1.90 -1.79 0.86; Rh 0.00 -1.20 -3.41; Rh -1.92 1.24 2.82; Rh 1.92 1.23 2.82; Rh 0.00 3.59 -1.00; Rh -3.80 0.01 0.07; Rh 3.80 0.01 0.07; Rh 0.00 -3.68 1.25; Rh -1.90 0.61 -4.04; Rh 1.90 0.61 -4.04; Rh -1.90 -2.99 -2.85; Rh 1.90 -2.99 -2.85; Rh -1.90 3.01 -2.84; Rh 1.90 3.01 -2.84; Rh -3.81 -0.67 2.42; Rh 3.81 -0.67 2.42; Rh -3.80 1.22 -2.27; Rh 3.81 1.22 -2.27; Rh -3.80 -2.40 -1.01; Rh 3.80 -2.40 -1.01; Rh -1.90 -4.19 -0.43; Rh 1.90 -4.19 -0.43; Rh -3.81 2.33 1.26; Rh -1.89 -1.17 4.08; Rh 3.82 2.33 1.26; Rh 1.89 -1.17 4.08; Rh 0.00 -2.97 3.59; Rh 0.00 3.03 3.57; Rh -1.88 4.21 0.87; Rh 1.89 4.21 0.87; Rh 0.00 0.62 4.67; Rh 0.01 2.42 -4.66; Rh -3.80 -1.20 -3.43; Rh 3.81 -1.20 -3.43; Rh 0.00 -4.78 -2.26; Rh 0.01 0.00 -5.82; Rh -1.89 -1.80 -5.24; Rh 1.91 -1.80 -5.24; Rh 0.00 5.35 2.42; Rh 0.01 -3.59 -4.67; Rh 0.00 4.81 -3.41; Rh -5.70 -0.59 -1.64; Rh 5.71 -0.59 -1.64; Rh 0.00 -6.01 0.07; Rh -3.80 -2.98 3.60; Rh 3.80 -2.98 3.60; Rh -3.80 0.62 4.69; Rh 3.81 0.62 4.69; Rh -1.89 2.43 5.31; Rh 1.90 2.43 5.31; Rh 0.01 -1.77 5.94; Rh -5.70 1.24 2.83; Rh 5.70 1.24 2.83; Rh -3.79 2.41 -4.67; Rh 3.81 2.42 -4.67; Rh -1.89 -3.57 5.31; Rh 1.90 -3.57 5.31; Rh -1.89 0.03 6.51; Rh 1.90 0.02 6.51; Rh -3.79 0.00 -5.82; Rh 3.81 0.00 -5.82; Rh -1.89 1.80 -6.45; Rh 1.91 1.80 -6.45; Rh -1.90 4.21 -5.24; Rh 1.91 4.21 -5.24; Rh -5.70 0.61 -4.05; Rh 5.71 0.61 -4.05; Rh -5.70 -1.18 4.10; Rh 5.71 -1.18 4.10; Rh 0.00 -5.38 4.69; Rh -3.79 -1.77 5.94; Rh 3.80 -1.77 5.94; Rh 0.01 4.24 5.94; Rh 0.00 1.81 7.09; Rh 0.01 -2.39 -7.08; Rh -1.89 -0.59 -7.67; Rh 1.91 -0.59 -7.67; Rh -1.89 -4.21 -6.45; Rh 1.91 -4.21 -6.45; Rh 0.01 3.62 -7.07; Rh 0.00 -4.19 7.10; Rh -3.80 1.82 7.09; Rh 3.80 1.82 7.09; Rh 0.01 1.21 -8.17; Rh -1.90 -2.38 7.72; Rh 1.90 -2.38 7.72; Rh 0.01 -0.58 8.34; Rh -3.79 -2.39 -7.08; Rh 3.81 -2.39 -7.08; Rh -5.70 0.02 6.52; Rh 5.71 0.02 6.52; Rh -1.90 3.62 7.71; Rh 1.91 3.62 7.71; Rh -3.79 1.21 -8.17; Rh 3.81 1.21 -8.17; Rh -3.79 -0.58 8.34; Rh 3.80 -0.58 8.34; Rh -1.90 1.21 8.92; Rh 1.90 1.21 8.92; Rh 0.01 -1.10 -9.35; Rh 0.01 -4.80 -8.17; Rh -5.70 -0.60 -7.66; Rh -7.60 0.00 -5.82; Rh 5.71 -0.60 -7.66; Rh -1.89 3.00 -8.94; Rh -1.89 -3.01 -8.94; Rh 1.91 3.00 -8.94; Rh 1.91 -3.01 -8.94; Rh 0.01 5.43 8.34; Rh 0.00 3.01 9.49; Rh 0.00 -3.00 9.49; Rh -3.79 -1.10 -9.35; Rh 3.81 -1.10 -9.35; Rh -1.90 -1.20 10.12; Rh 1.90 -1.20 10.12; Rh 0.01 4.91 -9.35; Rh -5.70 1.21 8.92; Rh -3.80 -3.00 9.49; Rh 5.70 1.21 8.92; Rh 3.80 -3.00 9.49; Rh 0.01 1.90 -10.52; Rh 0.01 0.62 10.75; Rh -1.89 0.00 -10.92; Rh 1.91 0.00 -10.92; Rh 0.01 -4.11 -10.52; Rh -3.79 1.90 -10.52; Rh 3.81 1.90 -10.52; Rh -3.79 0.62 10.75; Rh 3.81 0.62 10.75; Rh -5.70 -1.20 10.12; Rh 5.71 -1.20 10.12; Rh -1.89 2.41 11.34; Rh 1.91 2.41 11.34; Rh 0.01 -1.79 -11.70; Rh 0.01 -5.39 10.75; Rh -1.89 -3.60 11.34; Rh 1.91 -3.60 11.34; Rh -5.69 0.00 -10.92; Rh 5.71 0.00 -10.92; Rh -3.79 -1.79 -11.70; Rh 3.81 -1.79 -11.70; Rh 0.01 4.22 -11.70"}, "run_times": ["relaxations with the learned potential PET-MAD, which propose the guest's sites, 3 runs (108 to 152 atoms): 56 to 171 s each on 16 vCPUs (AMD EPYC, Intel Xeon).", "r²SCAN relaxation, 13 runs (108 to 153 atoms): 100 to 851 s each on 8 vCPUs (AMD EPYC, Intel Xeon).", "r²SCAN single point, with a search for lower electronic states, in the DFT code, 12 runs (108 to 153 atoms): 33 to 280 s each on one H200.", "PBEsol stresses of the perfect crystal, for its lattice, in the DFT code (1 atoms): 6 s on 16 vCPUs (AMD EPYC).", "PBEsol single point, with a search for lower electronic states, in the DFT code, 2 runs (108 atoms): 144 to 349 s each on 8 vCPUs (AMD EPYC).", "RPBE stresses of the perfect crystal, for its lattice, in the DFT code (1 atoms): 5 s on 16 vCPUs (AMD EPYC).", "RPBE single point, with a search for lower electronic states, in the DFT code, 2 runs (108 atoms): 247 to 345 s each on 8 vCPUs (AMD EPYC).", "PBEsol single point, with a search for lower electronic states, in the DFT code, 4 runs (152 atoms): 23 to 39 s each on one H200.", "PBEsol single point, with a search for lower electronic states, in the DFT code (152 atoms): 404 s on 16 vCPUs (AMD EPYC).", "RPBE single point, with a search for lower electronic states, in the DFT code, 4 runs (152 atoms): 25 to 38 s each on one H200.", "RPBE single point, with a search for lower electronic states, in the DFT code (152 atoms): 365 s on 16 vCPUs (AMD EPYC).", "r²SCAN relaxation (152 atoms): 291 s on 16 vCPUs (AMD EPYC).", "r²SCAN relaxation, 5 runs (152 to 153 atoms): 13 to 17 s each on one H200.", "r²SCAN single point, with a search for lower electronic states, in the DFT code (152 atoms): 3,318 s on 16 vCPUs (AMD EPYC)."]}